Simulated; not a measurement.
{"series": "Thermal ALD on D0₂₃-ZrAl₃(110) with Al(CH3)3", "what_changes": "the metal's precursor", "about": "These values are gathered from the members' own records, and the series may have further members that aren't given here. A pair of members is compared in the methods that have both. The methods disagree on it if two put it in opposite orders, each by more than any stated margin, and it's otherwise too close to tell if one is within that margin. Signs are counted likewise. A percentage is null where the mean size is within the margin. Agreement between methods doesn't show that they're right.", "quantities": [{"quantity": "the lowest temperature at which the film grows, limited or not, in K", "methods_and_checks": ["Our own mean-field simulations of thermal ALD on one face of the film, every 25 °C from 50 to 650 °C, with rate constants from plane-wave DFT: rev-vdW-DF2's structures and vibrations, and each functional's single points. Doses are 10 Pa of the precursor for 2 s and 100 Pa of each co-reactant for 10 s. optB88-vdW is close kin to rev-vdW-DF2, and RPBE has no dispersion, which can give a molecule a false barrier to landing. The model has only the film's own surface and buries free carbon only where a quantity says so, so it can miss the decomposition that ends a real window. It assumes that by-products never return, so that an uphill cycle can run, that a dose of Si or B limits itself, and that just one layer of a compound film can react in a cycle, and mixes freely. It also assumes that H and a co-reactant's own species don't crowd the precursor's, though in DFT's layers they do. Many windows rest on that, so a note gives rev-vdW-DF2's value with shared crowding where it differs. Each cycle has its own list of steps, whose choice can change a carbon-bearing precursor's growth hundreds of times, and decide whether there is any. A full layer can jam, since a step's products need their whole size in it, which can give a false lack of growth. Growth can be very sensitive to those sizes: making one residue 7% smaller cut one cycle's a hundredfold, and giving fragments that differ only in H their own sizes, in place of one, moved some onsets by over 200 K, in several functionals alike. Growth counts as the film's where it's near its composition, the precursor doesn't go on depositing with its residues, and no one foreign solid stays favoured, with over one atom a nm² of its foreign elements on the face, through all the doses (in unlimited growth, the precursor's) of the last cycle, or of most of the last ones where they swing. One usually is after some dose, so a real film may be impure. Growth doesn't count as self-limited where a longer dose of the precursor, or of a co-reactant with Al or Zn, was found to raise the deposit steeply, to several layers. All four functionals put every checked deposition from a halide, a carbonyl or RuO4 too far uphill, by about half of its enthalpy's mean size, so a lack of growth, or etching, may be false even where they agree. This model missed our pass mark against published processes (70% of each outcome right, and temperatures within 50 K, better than guessing their median and 75% in order). So did an earlier version, whose cases guided its changes. It ran at its own doses, on flat faces, and is fitted to no case, but wasn't built blind to any. Growth counted, self-limited or not, at any temperature that the paper tried, unless one foreign solid stayed favoured. The figures are rev-vdW-DF2's. Its new cases are too few for a pass. Of 6 processes that grew the metal, it grew it in 3, but all of those are just old cases with one more dose. In 6 that grew an oxide or a nitride, it grew no metal, but nothing else either. For 7 precursors, its temperatures of decomposition were a mean 219 K from the published ones (42% of the absolute temperature; +162 K with its sign), or 120 K (23%; +40 K) if their carbon can become graphite, against 85 K for guessing their median. Many of the published ones are only upper bounds, and one is disputed. On the old cases, which are no test of the changes, it grew the metal in 19 of the 24 that did (RPBE in 4, and rev-vdW-DF2 in 2 if every adsorbate crowds every other), and wrongly in 3 of the 11 that didn't. It was off by 78 K (16%; +58 K) in 18 lowest reported temperatures of growth, against 47 K for guessing, and by 267 K (50%; +255 K) in 8 of decomposition, or 126 K (24%; +37 K) with graphite, against 86 K. Temperatures outside 50 to 650 °C count as those ends, and without graphite 9 of the 15 precursors didn't decompose below 650 °C. Most of the processes that grew the metal burn the ligands of Ru, Rh or Ir, and none confirms the model's growth from a chloride, or of a silicide or an aluminide. The model also missed our pass mark on published processes for Co, Cu, Ni, Pt, W and four nitrides, with no silicide or aluminide among them. They were listed beforehand, but the model was then changed after runs on closely related cycles, and a few weren't calculated. In rev-vdW-DF2 it grew the metal in 13 of 15 that did (7 if every adsorbate crowds every other, and 4 in RPBE), though two of those were only a Cu precursor's own decomposition. The count stayed at 13 until more of nitrogen's steps were added, which made it 14, but that came after these results had been seen, so the gain is no test. It grew the metal in just 2 of 12 more that had been set aside as poorer tests. It grew a conducting nitride in 2 of 10 that did, and only from 450 °C. Of 28 that gave an oxide, another nitride or nothing, it wrongly grew the conductor in 11 (4 with that crowding), and nothing in 14. With O₂ or O₃ as the only co-reactant, all 12 processes of Co, Cu, Ni and W really gave oxides, but it gave the metal in 7. It was off by a mean 122 K (23% of the absolute temperature; +89 K with its sign) in 11 lowest reported temperatures of growth, most of all on the nitrides, against 79 K for guessing their median. In 11 temperatures of decomposition, many only bounds and none on Cu or Ni, it was off by 264 K (51%; +264 K), or 135 K (26%; +84 K) with graphite, against 66 K. Those figures count as 650 °C the 2 that didn't grow below that, and the 7 that didn't decompose (1 with graphite)."], "members": [{"member": "Zr(CH3)2Cp2", "note": "None up to 923 K in rev-vdW-DF2, r²SCAN+rVV10, optB88-vdW and RPBE. The precursor's carbon has no sink in the model's main runs, so any that stays shuts the face, and limits the growth by assumption. A lack of deposition by the precursor alone, or a window's upper end, is therefore no sign that it's stable. In the other limit, if its carbon can also become graphite with no barrier, which may be too easy, the precursor alone first goes on depositing at 500 °C in rev-vdW-DF2. Only bare C atoms and chains become graphite, so any other fragments can jam the face, and delay that by over 100 K."}, {"member": "Zr(CH3O)(MeCp)2(CH3)", "note": "None up to 923 K in rev-vdW-DF2, r²SCAN+rVV10, optB88-vdW and RPBE. The precursor's carbon has no sink in the model's main runs, so any that stays shuts the face, and limits the growth by assumption. A lack of deposition by the precursor alone, or a window's upper end, is therefore no sign that it's stable. In the other limit, if its carbon can also become graphite with no barrier, which may be too easy, the precursor alone still stops up to 650 °C in rev-vdW-DF2. Other residues, or fragments that don't reach bare C, can still shut the face, so that is no sign of stability either."}, {"member": "Zr(N(CH3)2)3Cp", "note": "None up to 923 K in rev-vdW-DF2, r²SCAN+rVV10, optB88-vdW and RPBE. The precursor's carbon has no sink in the model's main runs, so any that stays shuts the face, and limits the growth by assumption. A lack of deposition by the precursor alone, or a window's upper end, is therefore no sign that it's stable. In the other limit, if its carbon can also become graphite with no barrier, which may be too easy, the precursor alone first goes on depositing at 500 °C in rev-vdW-DF2. Only bare C atoms and chains become graphite, so any other fragments can jam the face, and delay that by over 100 K."}, {"member": "Zr(N(CH3)2)4", "note": "None up to 923 K in rev-vdW-DF2, r²SCAN+rVV10, optB88-vdW and RPBE. Any metal from the precursor by itself grows at this compound face's rates, though it would soon cover the face, so such growth may be false. The precursor's carbon has no sink in the model's main runs, so any that stays shuts the face, and limits the growth by assumption. A lack of deposition by the precursor alone, or a window's upper end, is therefore no sign that it's stable. In the other limit, if its carbon can also become graphite with no barrier, which may be too easy, the precursor alone first goes on depositing at 225 °C in rev-vdW-DF2. Only bare C atoms and chains become graphite, so any other fragments can jam the face, and delay that by over 100 K. In rev-vdW-DF2 at 325 to 400 °C a dose converts or removes nearly all of the main solid in the one layer within reach, so with a deeper reach it might go on. Near or below the simulated amounts of N*, DFT's layers rebuild the face or react, so their saturation is unsure, and a real face may go on reacting."}, {"member": "ZrBr4", "note": "None up to 923 K in rev-vdW-DF2, r²SCAN+rVV10 and optB88-vdW. The cycles already deposit from 523 K in rev-vdW-DF2 (solid ZrC), 548 K in r²SCAN+rVV10 (solid ZrC), 548 K in optB88-vdW (solid ZrC) and 548 K in RPBE (solid ZrC), and only the favouring of that solid keeps this from counting. How much of it would form wasn't calculated. In rev-vdW-DF2 at 375 to 400 °C a dose converts or removes nearly all of the main solid in the one layer within reach, so with a deeper reach it might go on.", "RPBE": 573.0}, {"member": "ZrCl4", "note": "None up to 923 K in rev-vdW-DF2, r²SCAN+rVV10 and optB88-vdW. The cycles already deposit from 548 K in rev-vdW-DF2 (solid ZrC), 573 K in r²SCAN+rVV10 (solid C), 548 K in optB88-vdW (solid ZrC) and 548 K in RPBE (solid ZrC), and only the favouring of that solid keeps this from counting. How much of it would form wasn't calculated. In rev-vdW-DF2 at 375 to 400 °C a dose converts or removes nearly all of the main solid in the one layer within reach, so with a deeper reach it might go on.", "RPBE": 573.0}, {"member": "ZrCp2Cl2", "note": "None up to 923 K in rev-vdW-DF2, r²SCAN+rVV10, optB88-vdW and RPBE. The precursor's carbon has no sink in the model's main runs, so any that stays shuts the face, and limits the growth by assumption. A lack of deposition by the precursor alone, or a window's upper end, is therefore no sign that it's stable. In the other limit, if its carbon can also become graphite with no barrier, which may be too easy, the precursor alone first goes on depositing at 375 °C in rev-vdW-DF2. Only bare C atoms and chains become graphite, so any other fragments can jam the face, and delay that by over 100 K."}, {"member": "ZrCpCl3", "note": "None up to 923 K in rev-vdW-DF2, r²SCAN+rVV10, optB88-vdW and RPBE. The precursor's carbon has no sink in the model's main runs, so any that stays shuts the face, and limits the growth by assumption. A lack of deposition by the precursor alone, or a window's upper end, is therefore no sign that it's stable. In the other limit, if its carbon can also become graphite with no barrier, which may be too easy, the precursor alone first goes on depositing at 450 °C in rev-vdW-DF2. Only bare C atoms and chains become graphite, so any other fragments can jam the face, and delay that by over 100 K."}, {"member": "ZrF4", "note": "None up to 923 K in rev-vdW-DF2, r²SCAN+rVV10 and optB88-vdW. The cycles already deposit from 573 K in rev-vdW-DF2 (solid C) and 548 K in optB88-vdW (solid C), and only the favouring of that solid keeps this from counting. How much of it would form wasn't calculated. AlF or AlF3 or ZrF3 leaves as fast as its vapour pressure in the model allows at 275 to 375 °C in rev-vdW-DF2; 425 to 600 °C in r²SCAN+rVV10; 275 to 350 and 450 to 475 °C in optB88-vdW. That rate is an upper bound, and the pressure can be several powers of ten off, so any etching, onset or end of growth there is unsure. In rev-vdW-DF2 ZrF4's dose is over 10,000 times its vapour pressure at 50 to 225 °C, so it would probably just condense there. The model doesn't let it, so any growth there may be false. In rev-vdW-DF2 at 350 to 400 °C a dose converts or removes nearly all of the main solid in the one layer within reach, so with a deeper reach it might go on.", "RPBE": 573.0}, {"member": "ZrI4", "note": "None up to 923 K in rev-vdW-DF2, r²SCAN+rVV10 and optB88-vdW. The cycles already deposit from 523 K in rev-vdW-DF2 (solid ZrC), 523 K in r²SCAN+rVV10 (solid ZrC), 548 K in optB88-vdW (solid ZrC) and 523 K in RPBE (solid ZrC), and only the favouring of that solid keeps this from counting. How much of it would form wasn't calculated. In rev-vdW-DF2 at 275 to 400 °C a dose converts or removes nearly all of the main solid in the one layer within reach, so with a deeper reach it might go on.", "RPBE": 573.0}]}, {"quantity": "the lowest temperature at which one dose of the precursor by itself leaves a C atom a nm² in broken ligands, in K", "methods_and_checks": ["Our own mean-field simulations of thermal ALD on one face of the film, every 25 °C from 50 to 650 °C, with rate constants from plane-wave DFT: rev-vdW-DF2's structures and vibrations, and each functional's single points. Doses are 10 Pa of the precursor for 2 s and 100 Pa of each co-reactant for 10 s. optB88-vdW is close kin to rev-vdW-DF2, and RPBE has no dispersion, which can give a molecule a false barrier to landing. The model has only the film's own surface and buries free carbon only where a quantity says so, so it can miss the decomposition that ends a real window. It assumes that by-products never return, so that an uphill cycle can run, that a dose of Si or B limits itself, and that just one layer of a compound film can react in a cycle, and mixes freely. It also assumes that H and a co-reactant's own species don't crowd the precursor's, though in DFT's layers they do. Many windows rest on that, so a note gives rev-vdW-DF2's value with shared crowding where it differs. Each cycle has its own list of steps, whose choice can change a carbon-bearing precursor's growth hundreds of times, and decide whether there is any. A full layer can jam, since a step's products need their whole size in it, which can give a false lack of growth. Growth can be very sensitive to those sizes: making one residue 7% smaller cut one cycle's a hundredfold, and giving fragments that differ only in H their own sizes, in place of one, moved some onsets by over 200 K, in several functionals alike. Growth counts as the film's where it's near its composition, the precursor doesn't go on depositing with its residues, and no one foreign solid stays favoured, with over one atom a nm² of its foreign elements on the face, through all the doses (in unlimited growth, the precursor's) of the last cycle, or of most of the last ones where they swing. One usually is after some dose, so a real film may be impure. Growth doesn't count as self-limited where a longer dose of the precursor, or of a co-reactant with Al or Zn, was found to raise the deposit steeply, to several layers. All four functionals put every checked deposition from a halide, a carbonyl or RuO4 too far uphill, by about half of its enthalpy's mean size, so a lack of growth, or etching, may be false even where they agree. This model missed our pass mark against published processes (70% of each outcome right, and temperatures within 50 K, better than guessing their median and 75% in order). So did an earlier version, whose cases guided its changes. It ran at its own doses, on flat faces, and is fitted to no case, but wasn't built blind to any. Growth counted, self-limited or not, at any temperature that the paper tried, unless one foreign solid stayed favoured. The figures are rev-vdW-DF2's. Its new cases are too few for a pass. Of 6 processes that grew the metal, it grew it in 3, but all of those are just old cases with one more dose. In 6 that grew an oxide or a nitride, it grew no metal, but nothing else either. For 7 precursors, its temperatures of decomposition were a mean 219 K from the published ones (42% of the absolute temperature; +162 K with its sign), or 120 K (23%; +40 K) if their carbon can become graphite, against 85 K for guessing their median. Many of the published ones are only upper bounds, and one is disputed. On the old cases, which are no test of the changes, it grew the metal in 19 of the 24 that did (RPBE in 4, and rev-vdW-DF2 in 2 if every adsorbate crowds every other), and wrongly in 3 of the 11 that didn't. It was off by 78 K (16%; +58 K) in 18 lowest reported temperatures of growth, against 47 K for guessing, and by 267 K (50%; +255 K) in 8 of decomposition, or 126 K (24%; +37 K) with graphite, against 86 K. Temperatures outside 50 to 650 °C count as those ends, and without graphite 9 of the 15 precursors didn't decompose below 650 °C. Most of the processes that grew the metal burn the ligands of Ru, Rh or Ir, and none confirms the model's growth from a chloride, or of a silicide or an aluminide. The model also missed our pass mark on published processes for Co, Cu, Ni, Pt, W and four nitrides, with no silicide or aluminide among them. They were listed beforehand, but the model was then changed after runs on closely related cycles, and a few weren't calculated. In rev-vdW-DF2 it grew the metal in 13 of 15 that did (7 if every adsorbate crowds every other, and 4 in RPBE), though two of those were only a Cu precursor's own decomposition. The count stayed at 13 until more of nitrogen's steps were added, which made it 14, but that came after these results had been seen, so the gain is no test. It grew the metal in just 2 of 12 more that had been set aside as poorer tests. It grew a conducting nitride in 2 of 10 that did, and only from 450 °C. Of 28 that gave an oxide, another nitride or nothing, it wrongly grew the conductor in 11 (4 with that crowding), and nothing in 14. With O₂ or O₃ as the only co-reactant, all 12 processes of Co, Cu, Ni and W really gave oxides, but it gave the metal in 7. It was off by a mean 122 K (23% of the absolute temperature; +89 K with its sign) in 11 lowest reported temperatures of growth, most of all on the nitrides, against 79 K for guessing their median. In 11 temperatures of decomposition, many only bounds and none on Cu or Ni, it was off by 264 K (51%; +264 K), or 135 K (26%; +84 K) with graphite, against 66 K. Those figures count as 650 °C the 2 that didn't grow below that, and the 7 that didn't decompose (1 with graphite)."], "members": [{"member": "Zr(CH3)2Cp2", "note": "None up to 923 K in RPBE. With shared crowding, 398 K. The precursor's carbon has no sink in the model's main runs, so any that stays shuts the face, and limits the growth by assumption. A lack of deposition by the precursor alone, or a window's upper end, is therefore no sign that it's stable. In the other limit, if its carbon can also become graphite with no barrier, which may be too easy, the precursor alone first goes on depositing at 500 °C in rev-vdW-DF2. Only bare C atoms and chains become graphite, so any other fragments can jam the face, and delay that by over 100 K.", "rev-vdW-DF2": 373.0, "r²SCAN+rVV10": 398.0, "optB88-vdW": 423.0}, {"member": "Zr(CH3O)(MeCp)2(CH3)", "note": "None up to 923 K in RPBE. With shared crowding, 423 K. The precursor's carbon has no sink in the model's main runs, so any that stays shuts the face, and limits the growth by assumption. A lack of deposition by the precursor alone, or a window's upper end, is therefore no sign that it's stable. In the other limit, if its carbon can also become graphite with no barrier, which may be too easy, the precursor alone still stops up to 650 °C in rev-vdW-DF2. Other residues, or fragments that don't reach bare C, can still shut the face, so that is no sign of stability either.", "rev-vdW-DF2": 398.0, "r²SCAN+rVV10": 398.0, "optB88-vdW": 423.0}, {"member": "Zr(N(CH3)2)3Cp", "note": "None up to 923 K in RPBE. With shared crowding, 548 K. The precursor's carbon has no sink in the model's main runs, so any that stays shuts the face, and limits the growth by assumption. A lack of deposition by the precursor alone, or a window's upper end, is therefore no sign that it's stable. In the other limit, if its carbon can also become graphite with no barrier, which may be too easy, the precursor alone first goes on depositing at 500 °C in rev-vdW-DF2. Only bare C atoms and chains become graphite, so any other fragments can jam the face, and delay that by over 100 K.", "rev-vdW-DF2": 523.0, "r²SCAN+rVV10": 548.0, "optB88-vdW": 498.0}, {"member": "Zr(N(CH3)2)4", "note": "None up to 923 K in RPBE. With shared crowding, 373 K. Any metal from the precursor by itself grows at this compound face's rates, though it would soon cover the face, so such growth may be false. The precursor's carbon has no sink in the model's main runs, so any that stays shuts the face, and limits the growth by assumption. A lack of deposition by the precursor alone, or a window's upper end, is therefore no sign that it's stable. In the other limit, if its carbon can also become graphite with no barrier, which may be too easy, the precursor alone first goes on depositing at 225 °C in rev-vdW-DF2. Only bare C atoms and chains become graphite, so any other fragments can jam the face, and delay that by over 100 K. Near or below the simulated amounts of N*, DFT's layers rebuild the face or react, so their saturation is unsure, and a real face may go on reacting.", "rev-vdW-DF2": 348.0, "r²SCAN+rVV10": 423.0, "optB88-vdW": 348.0}, {"member": "ZrCp2Cl2", "note": "None up to 923 K in RPBE. With shared crowding, 398 K. The precursor's carbon has no sink in the model's main runs, so any that stays shuts the face, and limits the growth by assumption. A lack of deposition by the precursor alone, or a window's upper end, is therefore no sign that it's stable. In the other limit, if its carbon can also become graphite with no barrier, which may be too easy, the precursor alone first goes on depositing at 375 °C in rev-vdW-DF2. Only bare C atoms and chains become graphite, so any other fragments can jam the face, and delay that by over 100 K.", "rev-vdW-DF2": 373.0, "r²SCAN+rVV10": 398.0, "optB88-vdW": 423.0}, {"member": "ZrCpCl3", "note": "None up to 923 K in RPBE. With shared crowding, 373 K. The precursor's carbon has no sink in the model's main runs, so any that stays shuts the face, and limits the growth by assumption. A lack of deposition by the precursor alone, or a window's upper end, is therefore no sign that it's stable. In the other limit, if its carbon can also become graphite with no barrier, which may be too easy, the precursor alone first goes on depositing at 450 °C in rev-vdW-DF2. Only bare C atoms and chains become graphite, so any other fragments can jam the face, and delay that by over 100 K.", "rev-vdW-DF2": 473.0, "r²SCAN+rVV10": 498.0, "optB88-vdW": 473.0}], "agreement": {"margin": 25.0, "all methods": {"on_each_member's_sign": {"agree": 6, "disagree": 0}, "on_each_pair's_order": {"agree": 8, "disagree": 0, "too_close_to_tell": 7}}, "r²SCAN+rVV10 against rev-vdW-DF2": {"on_each_member's_sign": {"agree": 6, "disagree": 0}, "on_each_pair's_order": {"agree": 9, "disagree": 0, "too_close_to_tell": 6}, "mean_difference": 29.2, "mean_absolute_difference_as_percent_of_the_mean_size": 7.0, "mean_absolute_difference_in_changes_between_members_as_percent_of_their_mean_size": 31.2}, "optB88-vdW against rev-vdW-DF2": {"on_each_member's_sign": {"agree": 6, "disagree": 0}, "on_each_pair's_order": {"agree": 9, "disagree": 0, "too_close_to_tell": 6}, "mean_difference": 16.7, "mean_absolute_difference_as_percent_of_the_mean_size": 6.0, "mean_absolute_difference_in_changes_between_members_as_percent_of_their_mean_size": 45.8}}}, {"quantity": "the lowest temperature at which the precursor by itself goes on depositing if its carbon can also become graphite with no barrier, in K", "methods_and_checks": ["Our own mean-field simulations of thermal ALD on one face of the film, every 25 °C from 50 to 650 °C, with rate constants from plane-wave DFT: rev-vdW-DF2's structures and vibrations, and each functional's single points. Doses are 10 Pa of the precursor for 2 s and 100 Pa of each co-reactant for 10 s. optB88-vdW is close kin to rev-vdW-DF2, and RPBE has no dispersion, which can give a molecule a false barrier to landing. The model has only the film's own surface and buries free carbon only where a quantity says so, so it can miss the decomposition that ends a real window. It assumes that by-products never return, so that an uphill cycle can run, that a dose of Si or B limits itself, and that just one layer of a compound film can react in a cycle, and mixes freely. It also assumes that H and a co-reactant's own species don't crowd the precursor's, though in DFT's layers they do. Many windows rest on that, so a note gives rev-vdW-DF2's value with shared crowding where it differs. Each cycle has its own list of steps, whose choice can change a carbon-bearing precursor's growth hundreds of times, and decide whether there is any. A full layer can jam, since a step's products need their whole size in it, which can give a false lack of growth. Growth can be very sensitive to those sizes: making one residue 7% smaller cut one cycle's a hundredfold, and giving fragments that differ only in H their own sizes, in place of one, moved some onsets by over 200 K, in several functionals alike. Growth counts as the film's where it's near its composition, the precursor doesn't go on depositing with its residues, and no one foreign solid stays favoured, with over one atom a nm² of its foreign elements on the face, through all the doses (in unlimited growth, the precursor's) of the last cycle, or of most of the last ones where they swing. One usually is after some dose, so a real film may be impure. Growth doesn't count as self-limited where a longer dose of the precursor, or of a co-reactant with Al or Zn, was found to raise the deposit steeply, to several layers. All four functionals put every checked deposition from a halide, a carbonyl or RuO4 too far uphill, by about half of its enthalpy's mean size, so a lack of growth, or etching, may be false even where they agree. This model missed our pass mark against published processes (70% of each outcome right, and temperatures within 50 K, better than guessing their median and 75% in order). So did an earlier version, whose cases guided its changes. It ran at its own doses, on flat faces, and is fitted to no case, but wasn't built blind to any. Growth counted, self-limited or not, at any temperature that the paper tried, unless one foreign solid stayed favoured. The figures are rev-vdW-DF2's. Its new cases are too few for a pass. Of 6 processes that grew the metal, it grew it in 3, but all of those are just old cases with one more dose. In 6 that grew an oxide or a nitride, it grew no metal, but nothing else either. For 7 precursors, its temperatures of decomposition were a mean 219 K from the published ones (42% of the absolute temperature; +162 K with its sign), or 120 K (23%; +40 K) if their carbon can become graphite, against 85 K for guessing their median. Many of the published ones are only upper bounds, and one is disputed. On the old cases, which are no test of the changes, it grew the metal in 19 of the 24 that did (RPBE in 4, and rev-vdW-DF2 in 2 if every adsorbate crowds every other), and wrongly in 3 of the 11 that didn't. It was off by 78 K (16%; +58 K) in 18 lowest reported temperatures of growth, against 47 K for guessing, and by 267 K (50%; +255 K) in 8 of decomposition, or 126 K (24%; +37 K) with graphite, against 86 K. Temperatures outside 50 to 650 °C count as those ends, and without graphite 9 of the 15 precursors didn't decompose below 650 °C. Most of the processes that grew the metal burn the ligands of Ru, Rh or Ir, and none confirms the model's growth from a chloride, or of a silicide or an aluminide. The model also missed our pass mark on published processes for Co, Cu, Ni, Pt, W and four nitrides, with no silicide or aluminide among them. They were listed beforehand, but the model was then changed after runs on closely related cycles, and a few weren't calculated. In rev-vdW-DF2 it grew the metal in 13 of 15 that did (7 if every adsorbate crowds every other, and 4 in RPBE), though two of those were only a Cu precursor's own decomposition. The count stayed at 13 until more of nitrogen's steps were added, which made it 14, but that came after these results had been seen, so the gain is no test. It grew the metal in just 2 of 12 more that had been set aside as poorer tests. It grew a conducting nitride in 2 of 10 that did, and only from 450 °C. Of 28 that gave an oxide, another nitride or nothing, it wrongly grew the conductor in 11 (4 with that crowding), and nothing in 14. With O₂ or O₃ as the only co-reactant, all 12 processes of Co, Cu, Ni and W really gave oxides, but it gave the metal in 7. It was off by a mean 122 K (23% of the absolute temperature; +89 K with its sign) in 11 lowest reported temperatures of growth, most of all on the nitrides, against 79 K for guessing their median. In 11 temperatures of decomposition, many only bounds and none on Cu or Ni, it was off by 264 K (51%; +264 K), or 135 K (26%; +84 K) with graphite, against 66 K. Those figures count as 650 °C the 2 that didn't grow below that, and the 7 that didn't decompose (1 with graphite)."], "members": [{"member": "Zr(CH3)2Cp2", "note": "No temperature can be given in RPBE. The precursor's carbon has no sink in the model's main runs, so any that stays shuts the face, and limits the growth by assumption. A lack of deposition by the precursor alone, or a window's upper end, is therefore no sign that it's stable. In the other limit, if its carbon can also become graphite with no barrier, which may be too easy, the precursor alone first goes on depositing at 500 °C in rev-vdW-DF2. Only bare C atoms and chains become graphite, so any other fragments can jam the face, and delay that by over 100 K.", "rev-vdW-DF2": 773.0, "r²SCAN+rVV10": 823.0, "optB88-vdW": 748.0}, {"member": "Zr(CH3O)(MeCp)2(CH3)", "note": "No temperature can be given in rev-vdW-DF2, r²SCAN+rVV10, optB88-vdW and RPBE. The precursor's carbon has no sink in the model's main runs, so any that stays shuts the face, and limits the growth by assumption. A lack of deposition by the precursor alone, or a window's upper end, is therefore no sign that it's stable. In the other limit, if its carbon can also become graphite with no barrier, which may be too easy, the precursor alone still stops up to 650 °C in rev-vdW-DF2. Other residues, or fragments that don't reach bare C, can still shut the face, so that is no sign of stability either."}, {"member": "Zr(N(CH3)2)3Cp", "note": "No temperature can be given in RPBE. The precursor's carbon has no sink in the model's main runs, so any that stays shuts the face, and limits the growth by assumption. A lack of deposition by the precursor alone, or a window's upper end, is therefore no sign that it's stable. In the other limit, if its carbon can also become graphite with no barrier, which may be too easy, the precursor alone first goes on depositing at 500 °C in rev-vdW-DF2. Only bare C atoms and chains become graphite, so any other fragments can jam the face, and delay that by over 100 K.", "rev-vdW-DF2": 773.0, "r²SCAN+rVV10": 823.0, "optB88-vdW": 748.0}, {"member": "Zr(N(CH3)2)4", "note": "No temperature can be given in RPBE. Any metal from the precursor by itself grows at this compound face's rates, though it would soon cover the face, so such growth may be false. The precursor's carbon has no sink in the model's main runs, so any that stays shuts the face, and limits the growth by assumption. A lack of deposition by the precursor alone, or a window's upper end, is therefore no sign that it's stable. In the other limit, if its carbon can also become graphite with no barrier, which may be too easy, the precursor alone first goes on depositing at 225 °C in rev-vdW-DF2. Only bare C atoms and chains become graphite, so any other fragments can jam the face, and delay that by over 100 K. Near or below the simulated amounts of N*, DFT's layers rebuild the face or react, so their saturation is unsure, and a real face may go on reacting.", "rev-vdW-DF2": 498.0, "r²SCAN+rVV10": 573.0, "optB88-vdW": 498.0}, {"member": "ZrCp2Cl2", "note": "No temperature can be given in RPBE. The precursor's carbon has no sink in the model's main runs, so any that stays shuts the face, and limits the growth by assumption. A lack of deposition by the precursor alone, or a window's upper end, is therefore no sign that it's stable. In the other limit, if its carbon can also become graphite with no barrier, which may be too easy, the precursor alone first goes on depositing at 375 °C in rev-vdW-DF2. Only bare C atoms and chains become graphite, so any other fragments can jam the face, and delay that by over 100 K.", "rev-vdW-DF2": 648.0, "r²SCAN+rVV10": 698.0, "optB88-vdW": 723.0}, {"member": "ZrCpCl3", "note": "No temperature can be given in RPBE. The precursor's carbon has no sink in the model's main runs, so any that stays shuts the face, and limits the growth by assumption. A lack of deposition by the precursor alone, or a window's upper end, is therefore no sign that it's stable. In the other limit, if its carbon can also become graphite with no barrier, which may be too easy, the precursor alone first goes on depositing at 450 °C in rev-vdW-DF2. Only bare C atoms and chains become graphite, so any other fragments can jam the face, and delay that by over 100 K.", "rev-vdW-DF2": 723.0, "r²SCAN+rVV10": 748.0, "optB88-vdW": 723.0}], "agreement": {"margin": 25.0, "all methods": {"on_each_member's_sign": {"agree": 5, "disagree": 0}, "on_each_pair's_order": {"agree": 4, "disagree": 0, "too_close_to_tell": 6}}, "r²SCAN+rVV10 against rev-vdW-DF2": {"on_each_member's_sign": {"agree": 5, "disagree": 0}, "on_each_pair's_order": {"agree": 9, "disagree": 0, "too_close_to_tell": 1}, "mean_difference": 50.0, "mean_absolute_difference_as_percent_of_the_mean_size": 7.3, "mean_absolute_difference_in_changes_between_members_as_percent_of_their_mean_size": 14.8}, "optB88-vdW against rev-vdW-DF2": {"on_each_member's_sign": {"agree": 5, "disagree": 0}, "on_each_pair's_order": {"agree": 4, "disagree": 0, "too_close_to_tell": 6}, "mean_difference": 5.0, "mean_absolute_difference_as_percent_of_the_mean_size": 3.7, "mean_absolute_difference_in_changes_between_members_as_percent_of_their_mean_size": 33.3}}}, {"quantity": "the width of the film's window of self-limited growth up to 400 °C, in K (25 for each temperature in it)", "methods_and_checks": ["Our own mean-field simulations of thermal ALD on one face of the film, every 25 °C from 50 to 650 °C, with rate constants from plane-wave DFT: rev-vdW-DF2's structures and vibrations, and each functional's single points. Doses are 10 Pa of the precursor for 2 s and 100 Pa of each co-reactant for 10 s. optB88-vdW is close kin to rev-vdW-DF2, and RPBE has no dispersion, which can give a molecule a false barrier to landing. The model has only the film's own surface and buries free carbon only where a quantity says so, so it can miss the decomposition that ends a real window. It assumes that by-products never return, so that an uphill cycle can run, that a dose of Si or B limits itself, and that just one layer of a compound film can react in a cycle, and mixes freely. It also assumes that H and a co-reactant's own species don't crowd the precursor's, though in DFT's layers they do. Many windows rest on that, so a note gives rev-vdW-DF2's value with shared crowding where it differs. Each cycle has its own list of steps, whose choice can change a carbon-bearing precursor's growth hundreds of times, and decide whether there is any. A full layer can jam, since a step's products need their whole size in it, which can give a false lack of growth. Growth can be very sensitive to those sizes: making one residue 7% smaller cut one cycle's a hundredfold, and giving fragments that differ only in H their own sizes, in place of one, moved some onsets by over 200 K, in several functionals alike. Growth counts as the film's where it's near its composition, the precursor doesn't go on depositing with its residues, and no one foreign solid stays favoured, with over one atom a nm² of its foreign elements on the face, through all the doses (in unlimited growth, the precursor's) of the last cycle, or of most of the last ones where they swing. One usually is after some dose, so a real film may be impure. Growth doesn't count as self-limited where a longer dose of the precursor, or of a co-reactant with Al or Zn, was found to raise the deposit steeply, to several layers. All four functionals put every checked deposition from a halide, a carbonyl or RuO4 too far uphill, by about half of its enthalpy's mean size, so a lack of growth, or etching, may be false even where they agree. This model missed our pass mark against published processes (70% of each outcome right, and temperatures within 50 K, better than guessing their median and 75% in order). So did an earlier version, whose cases guided its changes. It ran at its own doses, on flat faces, and is fitted to no case, but wasn't built blind to any. Growth counted, self-limited or not, at any temperature that the paper tried, unless one foreign solid stayed favoured. The figures are rev-vdW-DF2's. Its new cases are too few for a pass. Of 6 processes that grew the metal, it grew it in 3, but all of those are just old cases with one more dose. In 6 that grew an oxide or a nitride, it grew no metal, but nothing else either. For 7 precursors, its temperatures of decomposition were a mean 219 K from the published ones (42% of the absolute temperature; +162 K with its sign), or 120 K (23%; +40 K) if their carbon can become graphite, against 85 K for guessing their median. Many of the published ones are only upper bounds, and one is disputed. On the old cases, which are no test of the changes, it grew the metal in 19 of the 24 that did (RPBE in 4, and rev-vdW-DF2 in 2 if every adsorbate crowds every other), and wrongly in 3 of the 11 that didn't. It was off by 78 K (16%; +58 K) in 18 lowest reported temperatures of growth, against 47 K for guessing, and by 267 K (50%; +255 K) in 8 of decomposition, or 126 K (24%; +37 K) with graphite, against 86 K. Temperatures outside 50 to 650 °C count as those ends, and without graphite 9 of the 15 precursors didn't decompose below 650 °C. Most of the processes that grew the metal burn the ligands of Ru, Rh or Ir, and none confirms the model's growth from a chloride, or of a silicide or an aluminide. The model also missed our pass mark on published processes for Co, Cu, Ni, Pt, W and four nitrides, with no silicide or aluminide among them. They were listed beforehand, but the model was then changed after runs on closely related cycles, and a few weren't calculated. In rev-vdW-DF2 it grew the metal in 13 of 15 that did (7 if every adsorbate crowds every other, and 4 in RPBE), though two of those were only a Cu precursor's own decomposition. The count stayed at 13 until more of nitrogen's steps were added, which made it 14, but that came after these results had been seen, so the gain is no test. It grew the metal in just 2 of 12 more that had been set aside as poorer tests. It grew a conducting nitride in 2 of 10 that did, and only from 450 °C. Of 28 that gave an oxide, another nitride or nothing, it wrongly grew the conductor in 11 (4 with that crowding), and nothing in 14. With O₂ or O₃ as the only co-reactant, all 12 processes of Co, Cu, Ni and W really gave oxides, but it gave the metal in 7. It was off by a mean 122 K (23% of the absolute temperature; +89 K with its sign) in 11 lowest reported temperatures of growth, most of all on the nitrides, against 79 K for guessing their median. In 11 temperatures of decomposition, many only bounds and none on Cu or Ni, it was off by 264 K (51%; +264 K), or 135 K (26%; +84 K) with graphite, against 66 K. Those figures count as 650 °C the 2 that didn't grow below that, and the 7 that didn't decompose (1 with graphite)."], "members": [{"member": "Zr(CH3)2Cp2", "note": "The precursor's carbon has no sink in the model's main runs, so any that stays shuts the face, and limits the growth by assumption. A lack of deposition by the precursor alone, or a window's upper end, is therefore no sign that it's stable. In the other limit, if its carbon can also become graphite with no barrier, which may be too easy, the precursor alone first goes on depositing at 500 °C in rev-vdW-DF2. Only bare C atoms and chains become graphite, so any other fragments can jam the face, and delay that by over 100 K.", "rev-vdW-DF2": 0.0, "r²SCAN+rVV10": 0.0, "optB88-vdW": 0.0, "RPBE": 0.0}, {"member": "Zr(CH3O)(MeCp)2(CH3)", "note": "The precursor's carbon has no sink in the model's main runs, so any that stays shuts the face, and limits the growth by assumption. A lack of deposition by the precursor alone, or a window's upper end, is therefore no sign that it's stable. In the other limit, if its carbon can also become graphite with no barrier, which may be too easy, the precursor alone still stops up to 650 °C in rev-vdW-DF2. Other residues, or fragments that don't reach bare C, can still shut the face, so that is no sign of stability either.", "rev-vdW-DF2": 0.0, "r²SCAN+rVV10": 0.0, "optB88-vdW": 0.0, "RPBE": 0.0}, {"member": "Zr(N(CH3)2)3Cp", "note": "The precursor's carbon has no sink in the model's main runs, so any that stays shuts the face, and limits the growth by assumption. A lack of deposition by the precursor alone, or a window's upper end, is therefore no sign that it's stable. In the other limit, if its carbon can also become graphite with no barrier, which may be too easy, the precursor alone first goes on depositing at 500 °C in rev-vdW-DF2. Only bare C atoms and chains become graphite, so any other fragments can jam the face, and delay that by over 100 K.", "rev-vdW-DF2": 0.0, "r²SCAN+rVV10": 0.0, "optB88-vdW": 0.0, "RPBE": 0.0}, {"member": "Zr(N(CH3)2)4", "note": "Any metal from the precursor by itself grows at this compound face's rates, though it would soon cover the face, so such growth may be false. The precursor's carbon has no sink in the model's main runs, so any that stays shuts the face, and limits the growth by assumption. A lack of deposition by the precursor alone, or a window's upper end, is therefore no sign that it's stable. In the other limit, if its carbon can also become graphite with no barrier, which may be too easy, the precursor alone first goes on depositing at 225 °C in rev-vdW-DF2. Only bare C atoms and chains become graphite, so any other fragments can jam the face, and delay that by over 100 K. In rev-vdW-DF2 at 325 to 400 °C a dose converts or removes nearly all of the main solid in the one layer within reach, so with a deeper reach it might go on. Near or below the simulated amounts of N*, DFT's layers rebuild the face or react, so their saturation is unsure, and a real face may go on reacting.", "rev-vdW-DF2": 0.0, "r²SCAN+rVV10": 0.0, "optB88-vdW": 0.0, "RPBE": 0.0}, {"member": "ZrBr4", "note": "In rev-vdW-DF2 at 375 to 400 °C a dose converts or removes nearly all of the main solid in the one layer within reach, so with a deeper reach it might go on.", "rev-vdW-DF2": 0.0, "r²SCAN+rVV10": 0.0, "optB88-vdW": 0.0, "RPBE": 0.0}, {"member": "ZrCl4", "note": "In rev-vdW-DF2 at 375 to 400 °C a dose converts or removes nearly all of the main solid in the one layer within reach, so with a deeper reach it might go on.", "rev-vdW-DF2": 0.0, "r²SCAN+rVV10": 0.0, "optB88-vdW": 0.0, "RPBE": 0.0}, {"member": "ZrCp2Cl2", "note": "The precursor's carbon has no sink in the model's main runs, so any that stays shuts the face, and limits the growth by assumption. A lack of deposition by the precursor alone, or a window's upper end, is therefore no sign that it's stable. In the other limit, if its carbon can also become graphite with no barrier, which may be too easy, the precursor alone first goes on depositing at 375 °C in rev-vdW-DF2. Only bare C atoms and chains become graphite, so any other fragments can jam the face, and delay that by over 100 K.", "rev-vdW-DF2": 0.0, "r²SCAN+rVV10": 0.0, "optB88-vdW": 0.0, "RPBE": 0.0}, {"member": "ZrCpCl3", "note": "The precursor's carbon has no sink in the model's main runs, so any that stays shuts the face, and limits the growth by assumption. A lack of deposition by the precursor alone, or a window's upper end, is therefore no sign that it's stable. In the other limit, if its carbon can also become graphite with no barrier, which may be too easy, the precursor alone first goes on depositing at 450 °C in rev-vdW-DF2. Only bare C atoms and chains become graphite, so any other fragments can jam the face, and delay that by over 100 K.", "rev-vdW-DF2": 0.0, "r²SCAN+rVV10": 0.0, "optB88-vdW": 0.0, "RPBE": 0.0}, {"member": "ZrF4", "note": "AlF or AlF3 or ZrF3 leaves as fast as its vapour pressure in the model allows at 275 to 375 °C in rev-vdW-DF2; 425 to 600 °C in r²SCAN+rVV10; 275 to 350 and 450 to 475 °C in optB88-vdW. That rate is an upper bound, and the pressure can be several powers of ten off, so any etching, onset or end of growth there is unsure. In rev-vdW-DF2 ZrF4's dose is over 10,000 times its vapour pressure at 50 to 225 °C, so it would probably just condense there. The model doesn't let it, so any growth there may be false. In rev-vdW-DF2 at 350 to 400 °C a dose converts or removes nearly all of the main solid in the one layer within reach, so with a deeper reach it might go on.", "rev-vdW-DF2": 0.0, "r²SCAN+rVV10": 0.0, "optB88-vdW": 0.0, "RPBE": 0.0}, {"member": "ZrI4", "note": "In rev-vdW-DF2 at 275 to 400 °C a dose converts or removes nearly all of the main solid in the one layer within reach, so with a deeper reach it might go on.", "rev-vdW-DF2": 0.0, "r²SCAN+rVV10": 0.0, "optB88-vdW": 0.0, "RPBE": 0.0}], "agreement": {"margin": 25.0, "all methods but RPBE": {"on_each_member's_sign": {"agree": 0, "disagree": 0, "too_close_to_tell": 10}, "on_each_pair's_order": {"agree": 0, "disagree": 0, "too_close_to_tell": 45}}, "all methods": {"on_each_member's_sign": {"agree": 0, "disagree": 0, "too_close_to_tell": 10}, "on_each_pair's_order": {"agree": 0, "disagree": 0, "too_close_to_tell": 45}}, "r²SCAN+rVV10 against rev-vdW-DF2": {"on_each_member's_sign": {"agree": 0, "disagree": 0, "too_close_to_tell": 10}, "on_each_pair's_order": {"agree": 0, "disagree": 0, "too_close_to_tell": 45}, "mean_difference": 0.0, "mean_absolute_difference_as_percent_of_the_mean_size": null, "mean_absolute_difference_in_changes_between_members_as_percent_of_their_mean_size": null}, "optB88-vdW against rev-vdW-DF2": {"on_each_member's_sign": {"agree": 0, "disagree": 0, "too_close_to_tell": 10}, "on_each_pair's_order": {"agree": 0, "disagree": 0, "too_close_to_tell": 45}, "mean_difference": 0.0, "mean_absolute_difference_as_percent_of_the_mean_size": null, "mean_absolute_difference_in_changes_between_members_as_percent_of_their_mean_size": null}, "RPBE against rev-vdW-DF2": {"on_each_member's_sign": {"agree": 0, "disagree": 0, "too_close_to_tell": 10}, "on_each_pair's_order": {"agree": 0, "disagree": 0, "too_close_to_tell": 45}, "mean_difference": 0.0, "mean_absolute_difference_as_percent_of_the_mean_size": null, "mean_absolute_difference_in_changes_between_members_as_percent_of_their_mean_size": null}}}]}